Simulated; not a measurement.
{"property": "nucleation of a metal on a surface: a small cluster, flat against heaped", "metal": "Pd", "atoms": 5, "substrate": "bare TiN(100)", "series": ["Pd clusters on bare TiN(100), by the number of atoms", "Clusters of 5 atoms on bare TiN(100), by the metal", "Clusters of 5 Pd atoms, by the substrate"], "slab": "The slab was cut from the bulk crystal, with 4 atomic layers. The lowest 2 are held at the bulk's places. Its cell has 104 atoms. ", "method": "Plane-wave PAW DFT, with a dipole correction, a 3×3 k-mesh and 0.15 eV of Gaussian smearing, from which the energies are extrapolated to none. r²SCAN+rVV10 (cutoff 510 eV) chose the structures. RPBE (510 eV) and PBEsol (510 eV) relaxed those again wherever they give a value, with no wider search. All are on r²SCAN+rVV10's lattice. In the DFT code each final energy had a search for lower electronic states with collinear spins, which doesn't try every magnetic order. There is no spin–orbit, zero-point or thermal term, and no vibrations were calculated. The free atom is in each method's lowest state, which needn't be the real atom's.", "search": "The learned potentials PET-MAD-S v1.6.0 and PET-OMat-S v1.0.0 (with D3) and a third one relaxed 470 random, grown and altered starts, and any that split or came within 4.3 Å of its periodic image was dropped. r²SCAN+rVV10 at 450 eV on a 2×2 k-mesh shifted off Γ began to relax 23 of their low structures, and went on with 3, of which 2 had the full settings. A potential also chose some of the relaxations' steps, but every structure here ends on DFT's own forces (at most 0.06 eV/Å, or 0.08 in the other relaxed methods).", "definitions": "A cluster is heaped if an atom sits on top of others, or stands over 1.2 Å above one and clearly further from the slab, so an upright one counts. Any other is called flat, and can be tilted, puckered or even three-dimensional. Either may be a saddle. One under which a bond of the slab has parted counts apart, as reacted. Reactions, alloying and defects weren't searched for. But for their difference, the energies are of the lower of flat and heaped, and a positive binding is a gain.", "known_errors": "This method missed our own marks against measurements. In r²SCAN+rVV10, dimers' binding on metals had a median error of 47% (0.09 eV; always guessing the measured median gives 34%), too strong in 6 of 14, with the right sign in 10 of 11 changes over 0.1 eV. Lone atoms' binding, nearly all on metals, had a median error of 26% (0.53 eV; always guessing the measured median gives 15%), too strong in 21 of 26, with the right sign in 48 of 62 changes over 0.1 eV. Whether the flat cluster of six is the lower gave the observed wetting in 50 of 59 pairs, and wrongly said 'wets' in 9 and 'does not wet' in 0, while guessing that metals alone are wetted gets 50. No nitride, silica or passivated face was among these. A search of twice the effort from another seed, on 25 random pairs of this sort, ended over 0.1 eV lower for 8 of 129 structures and as much higher for 1 (by at most 1.2 eV, or 11% of that one's binding against free atoms). It found 6 forms that the first hadn't, and missed 3. With a denser mesh (and a metal one layer thicker) or a wider sheet, the binding per atom of 12 clusters of four against free atoms moved by at most 0.09 eV (2%). Heaped less flat moved by at most 0.11 eV (10% of its mean size), but for one case whose new search missed the lowest heap, by 2.0 eV.", "doubts": ["Bulk Pd is magnetic in r²SCAN+rVV10 and RPBE, which the real metal isn't.", "Some of these results are doubtful; see the notes after them."], "energies_eV": {"heaped less flat, for the whole cluster (positive if flat is lower)": {"r²SCAN+rVV10": -0.43, "RPBE": -0.46, "PBEsol": -0.71}, "binding per atom, against lone adatoms": {"r²SCAN+rVV10": 0.75, "RPBE": 0.6, "PBEsol": 0.81}, "binding of the last atom, against a lone adatom": {"r²SCAN+rVV10": 1.17, "RPBE": 0.83, "PBEsol": 1.27}, "energy per atom over the bulk metal": {"r²SCAN+rVV10": 0.85, "RPBE": 0.64, "PBEsol": 0.82}, "binding per atom, against free atoms": {"r²SCAN+rVV10": 3.59, "RPBE": 2.46, "PBEsol": 3.63}, "binding against two clusters, of 3 and 2 atoms": {"r²SCAN+rVV10": 1.67, "RPBE": 1.43, "PBEsol": 1.8}}, "agreement_on_the_sign": {"heaped less flat, for the whole cluster (positive if flat is lower)": "all 3 methods agree", "binding per atom, against lone adatoms": "all 3 methods agree"}, "structures_in_r²SCAN+rVV10": {"surface_cell_ang": [[10.77, 0.0], [0.0, 10.77]], "flat": {"shape": "planar", "raised_atoms": 0, "distances_between_neighbours_ang": [2.69, 2.69, 2.71, 2.73, 2.73, 2.78, 2.8], "each_atom's_nearest_in_the_slab_ang": ["N 2.09", "N 2.11", "Ti 2.64, N 2.91, Ti 2.94, N 3.00", "N 2.17", "Ti 2.62, Ti 2.68, N 2.73, N 2.79"], "heights_over_the_clean_slab's_highest_atom_but_H_ang": [1.93, 1.96, 2.37, 1.95, 2.18], "largest_move_of_a_slab_atom_but_H_ang": 0.23, "bader_charge_e": -1.31, "atoms'_Hirshfeld_moments_muB": [0.0, 0.0, 0.0, 0.0, 0.0], "moment_of_the_cell_muB": 0.0, "work_function_eV": 4.05, "binding_within_the_cluster_lifted_off_and_frozen_eV": 8.1, "binding_of_that_frozen_cluster_to_the_slab_eV": 9.4, "distance_to_its_periodic_image_ang": 5.4, "atoms_from_its_middle_ang": ["Pd 1.53 1.25 -0.15", "Pd -0.81 2.78 -0.12", "Pd -0.85 0.08 0.29", "Pd -1.17 -2.59 -0.12", "Pd 1.30 -1.51 0.10"], "nearest_slab_atoms_ang": ["N 1.81 1.71 -2.17", "N -0.71 3.38 -2.13", "N -1.58 -3.34 -2.12", "Ti -0.32 1.20 -2.04", "Ti -1.97 -1.18 -2.11", "Ti 2.20 -0.42 -2.11", "Ti 0.55 -2.87 -2.08", "N 2.63 -2.48 -2.08", "N 0.11 -0.79 -2.31", "Ti -2.82 2.92 -2.18", "N -2.40 0.84 -2.16", "Ti 1.38 3.77 -2.19", "Ti 3.86 2.09 -2.22", "Ti -1.13 5.41 -2.20"]}, "heaped": {"shape": "three-dimensional", "raised_atoms": 1, "distances_between_neighbours_ang": [2.67, 2.68, 2.68, 2.68, 2.71, 2.72, 2.72, 2.72], "each_atom's_nearest_in_the_slab_ang": ["N 2.04", "N 2.04", "N 2.04", "N 2.04", "Ti 3.78"], "heights_over_the_clean_slab's_highest_atom_but_H_ang": [1.91, 1.91, 1.91, 1.91, 3.77], "largest_move_of_a_slab_atom_but_H_ang": 0.16, "bader_charge_e": -1.0, "atoms'_Hirshfeld_moments_muB": [0.0, 0.0, 0.0, 0.0, 0.0], "moment_of_the_cell_muB": 0.0, "work_function_eV": 3.8, "binding_within_the_cluster_lifted_off_and_frozen_eV": 9.63, "binding_of_that_frozen_cluster_to_the_slab_eV": 8.31, "distance_to_its_periodic_image_ang": 7.0, "atoms_from_its_middle_ang": ["Pd 1.88 0.38 -0.37", "Pd 0.38 -1.88 -0.37", "Pd -0.38 1.88 -0.37", "Pd -1.88 -0.37 -0.37", "Pd 0.00 0.00 1.49"], "nearest_slab_atoms_ang": ["N -0.42 2.11 -2.40", "N -2.11 -0.43 -2.40", "N 0.43 -2.12 -2.40", "N 2.12 0.42 -2.40", "Ti 0.00 0.00 -2.28", "Ti -2.53 1.69 -2.39", "Ti -1.69 -2.54 -2.39", "Ti 1.69 2.53 -2.39", "Ti 2.54 -1.69 -2.39", "Ti -0.83 4.16 -2.42", "Ti -4.16 -0.84 -2.42", "Ti 4.17 0.83 -2.42", "Ti 0.84 -4.17 -2.42"]}}, "lone_adatom": {"binding_against_the_free_atom_eV": {"r²SCAN+rVV10": 2.83, "RPBE": 1.85, "PBEsol": 2.82}, "in_r²SCAN+rVV10": {"each_atom's_nearest_in_the_slab_ang": ["N 2.02"], "heights_over_the_clean_slab's_highest_atom_but_H_ang": [1.9], "largest_move_of_a_slab_atom_but_H_ang": 0.11, "bader_charge_e": -0.35, "atoms'_Hirshfeld_moments_muB": [0.2], "moment_of_the_cell_muB": 0.5, "work_function_eV": 3.16}}, "free_atom's_unpaired_electrons": {"r²SCAN+rVV10": 0.0, "RPBE": 0.0, "PBEsol": 0.0}, "bulk_metal_cohesive_energy_eV": {"r²SCAN+rVV10": 4.44, "RPBE": 3.09, "PBEsol": 4.44}, "clean_slab_in_r²SCAN+rVV10": {"work_function_eV": 2.77}, "other_runs": "Those of the lone adatom, the clean slab and the other references are in this pair's record of two atoms, and each smaller cluster's in its own.", "notes_on_the_results": {"doubts": ["The program questioned the state or energy of the lone adatom in r²SCAN+rVV10 (unconfirmed_state)."]}, "run_times": ["relaxations with a learned potential, and not DFT, 5 runs (109 atoms): 1 to 18 s each on one shared H100.", "search for a cluster's structures on the learned potential PET-MAD-S v1.6.0 (109 atoms): 503 s on 8 vCPUs (AMD EPYC).", "search for a cluster's structures on the learned potential PET-OMat-S v1.0.0 (109 atoms): 440 s on 8 vCPUs (AMD EPYC).", "r²SCAN+rVV10 points of a first look at a cluster, in the DFT code, 12 runs (109 atoms): 86 to 223 s each on 8 vCPUs (AMD EPYC, AMD EPYC 9755, Intel Xeon).", "r²SCAN+rVV10 points of a first look at a cluster (first steps chosen on PET-MAD-S v1.6.0, corrected to them), in the DFT code, 4 runs (109 atoms): 170 to 244 s each on 8 vCPUs (AMD EPYC 9755, Intel Xeon).", "r²SCAN+rVV10 points of a first look at a cluster (first steps chosen on PET-OMat-S v1.0.0, corrected to them), in the DFT code, 7 runs (109 atoms): 103 to 194 s each on 8 vCPUs (AMD EPYC, AMD EPYC 9755, Intel Xeon).", "r²SCAN+rVV10 points that relax a cluster, with the search for lower states, in the DFT code (109 atoms): 619 s on 32 vCPUs (Intel Xeon).", "r²SCAN+rVV10 points that relax a cluster, with the search for lower states (first steps chosen on PET-MAD-S v1.6.0, corrected to them), in the DFT code (109 atoms): 783 s on 32 vCPUs (Intel Xeon).", "RPBE points that relax a cluster, with the search for lower states, in the DFT code (109 atoms): 290 s on 32 vCPUs (AMD EPYC).", "PBEsol points that relax a cluster, with the search for lower states, in the DFT code (109 atoms): 301 s on 32 vCPUs (Intel Xeon).", "r²SCAN+rVV10 single points of a cluster lifted off its slab, with the search for lower states, in the DFT code, 2 runs (5 atoms): 167 to 264 s each on 8 vCPUs (AMD EPYC 9755).", "RPBE points that relax a cluster, with the search for lower states (first steps chosen on PET-MAD-S v1.6.0, corrected to them), in the DFT code (109 atoms): 347 s on 32 vCPUs (Intel Xeon).", "PBEsol points that relax a cluster, with the search for lower states (first steps chosen on PET-MAD-S v1.6.0, corrected to them), in the DFT code (109 atoms): 378 s on 32 vCPUs (Intel Xeon)."]}